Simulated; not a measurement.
{"material": "F-43m AlP(110) on Fd-3m MgSc₂S₄(110)", "family": "junctions of semiconductors and insulators", "design": {"substrate": "MgSc2S4", "film": "AlP", "fit": 1}, "method": "One abrupt interface between two stoichiometric slabs in vacuum, at 0 K, with the film strained to the substrate. Indices are on the axes of each space group's standard setting. Each crystal was relaxed beforehand in r²SCAN+rVV10 in VASP. The learned potential PET-MAD ranked its faces and endings, and with D3 chose the arrangement, and but for magnetic metals and some other magnets set the film's thinning and inner displacements and each slab's far face, which DFT holds as they are. r²SCAN+rVV10 in our DFT code (PAW, 480 eV, dipole correction) relaxed up to 6 Å on each side of the interface, and the same atoms of each slab alone, for up to three pairs of endings. The values are those of the pair with the highest work of separation less the cost of its two cuts, which is the potential's less what the bare slabs gain in DFT. Band edges are those of the unstrained bulk crystals in HSE06, plus any spin–orbit shift from r²SCAN in VASP, lined up by the atoms' potentials in each slab's middle, and followed to the interface along any field there.", "check_against_measurements": {"summary": "The valence offsets were compared with published measurements on 103 pairs, whatever face was measured, and the conduction offsets on 40, many of them derived from measured gaps. They were 0.91 and 0.93 eV off (root mean square). Half of the valence offsets were within 0.38 eV, but 19 missed by over 1 eV, and the worst by 3.9 eV. Sorted afterwards, those with a face that is said to be made neutral by a partly filled plane, or with a warning of a field, did no better than predicting no change, and those with a gap of over 6 eV were about 1.2 eV off. The work and the dipole are unchecked. About a fifth of the library was added after this comparison: most of its magnets, ordered alloys and semimetals, every crystal of over 24 atoms, and those with Pr, Nd or a noble gas.", "properties": {"valence offset": {"bar": "missed, with a mean error in a change of 0.92 eV, against a bar of 0.35 and 1.76 for predicting no change", "least_change_taken_as_resolved": "0.95 eV"}, "conduction offset": {"bar": "missed, with a mean error in a change of 0.70 eV, against a bar of 0.35 and 1.42 for predicting no change", "least_change_taken_as_resolved": "0.95 eV"}}}, "known_limit": "Our DFT code often warns that a k-mesh, which is shifted off Γ, lacks the crystal's symmetry. For 107 bulk crystals with that warning, the HSE06 gaps were within 0.1 eV of VASP's. Its effect on the slabs is untested.", "warnings": ["Nothing tests how far the two crystals would react in time, or whether this interface could be grown. Other faces, endings or oxygen contents can give very different values."], "caution": "Some of these results are doubtful; see the notes after them.", "substrate": {"formula": "MgSc2S4", "space_group": "Fd-3m", "lattice_lengths_A": [10.634, 10.634, 10.634], "face": "(110)", "cells_in_the_ending": 1, "outer_planes_before_relaxing": "ScS₂, Mg₂Sc₂S₄ at 2.0 Å (the cut goes through a plane of Sc₂S₄, and leaves it partly filled, with ScS₂)", "on_the_relaxed_bare_face": "each element's outermost atom lies at a depth of 0.0 Å for S, 0.5 Å for Sc and 1.8 Å for Mg", "hse06_gap_eV": 2.61, "r2scan_rvv10_gap_without_spin_orbit_coupling_eV": 1.96, "spin_orbit_coupling_included": false, "bare_ionisation_energy_eV": 6.82, "bare_electron_affinity_eV": 4.22}, "film": {"formula": "AlP", "space_group": "F-43m", "lattice_lengths_A": [5.464, 5.464, 5.464], "face": "(110)", "cells_in_the_ending": 1, "outer_planes_before_relaxing": "AlP, AlP at 1.9 Å", "on_the_relaxed_bare_face": "each element's outermost atom lies at a depth of 0.0 Å for P and 0.6 Å for Al", "note": "The lattice lengths are the unstrained crystal's, and the bare levels the strained film's.", "hse06_gap_eV": 2.27, "r2scan_rvv10_gap_without_spin_orbit_coupling_eV": 1.86, "spin_orbit_coupling_included": false, "bare_ionisation_energy_eV": 6.14, "bare_electron_affinity_eV": 3.87}, "fit": "4 cells of AlP(110) on 1 of MgSc₂S₄(110), with [1-10] along [1-10], in 80.0 Å² and 150 atoms; the film is strained by −2.7% and −2.7% in the plane and +1.8% along its normal", "values": {"valence_offset_eV": 1.32, "conduction_offset_eV": 0.98, "work_of_separation_J_per_m2": 0.81, "shortest_distance_across_A": 2.3, "interface_dipole_eV": 0.63, "alignment": "staggered (type II), with the lower conduction edge in MgSc₂S₄ and the higher valence edge in AlP"}, "standard_errors": {}, "definitions": {"valence_offset_eV": "The film's valence edge less the substrate's.", "conduction_offset_eV": "The film's conduction edge less the substrate's.", "work_of_separation_J_per_m2": "The energy to part the interface into two relaxed slabs, with the film still strained.", "shortest_distance_across_A": "The shortest distance between an atom of the substrate and one of the film.", "interface_dipole_eV": "How far joining raises the film's levels against the substrate's, from where a common vacuum level puts them."}, "search": ["the learned potential PET-MAD, with D3's dispersion, relaxed 32 placings, and has a work of separation of 0.83 J/m² for this one", "MgSc₂S₄ ends, before relaxing and in one cell of its face, in ScS₂, Mg₂Sc₂S₄ at 2.0 Å (the cut goes through a plane of Sc₂S₄, and leaves it partly filled, with ScS₂)", "AlP ends, before relaxing and in one cell of its face, in AlP, AlP at 1.9 Å"], "other_endings": [], "bonding": "shortest distance across 2.30 Å (Al–S, the film's atom first); contacts within 1.17 times their covalent radii and 0.7 Å of both atoms' shortest: Al–S 2.5 per nm² at 2.30–2.37 Å, P–Sc 2.5 per nm² at 2.70–2.71 Å, Al–Sc 1.3 per nm² at 2.99 Å", "structure": {"cell_A": [[7.52, 0.0, 0.0], [0.0, 10.634, 0.0], [0.0, 0.0, 51.84]], "symbols": "S Sc S Mg Mg Sc Sc S S S S S S Sc Sc S S Mg Mg Sc Sc S S S S S S Sc Sc S S Mg Mg Sc Sc S S S S S S Sc Sc S S Mg Mg Sc Sc S S S S S S Sc Sc S S Mg Mg Sc Sc S S S S S Sc S Al P Al P Al P Al P Al P Al P Al P Al P Al P Al P Al P Al P Al P Al P Al P Al P Al P Al P Al P Al P Al P Al P Al P Al P Al P Al P Al P Al P Al P Al P Al P Al P Al P Al P Al P Al P Al P Al P Al P Al P", "substrate_atoms": 70, "positions_from_the_learned_potential_A": [[3.78, 6.37, 6.51], [3.76, 4.11, 7.03], [3.76, 1.55, 6.85], [3.76, 7.93, 8.34], [7.52, 5.18, 8.92], [2.06, 1.17, 8.69], [5.46, 1.18, 8.69], [5.6, 3.83, 8.65], [5.71, 9.4, 8.59], [1.92, 3.83, 8.65], [1.8, 9.39, 8.59], [3.76, 1.48, 10.46], [0.0, 1.29, 10.24], [0.0, 9.35, 10.36], [3.76, 4.07, 10.54], [3.76, 6.58, 10.57], [7.52, 6.78, 10.6], [0.0, 2.66, 12.35], [3.76, 0.0, 12.35], [5.64, 6.65, 12.35], [1.88, 6.65, 12.35], [1.77, 9.23, 12.35], [1.99, 4.07, 12.35], [5.75, 9.23, 12.35], [5.53, 4.07, 12.35], [0.0, 6.72, 14.12], [3.76, 6.57, 14.12], [3.76, 3.99, 14.23], [0.0, 9.3, 14.23], [0.0, 1.25, 14.34], [3.76, 1.41, 14.34], [3.76, 7.98, 16.11], [0.0, 5.32, 16.11], [1.88, 1.33, 16.11], [5.64, 1.33, 16.11], [5.53, 3.91, 16.11], [5.75, 9.38, 16.11], [1.99, 3.91, 16.11], [1.77, 9.38, 16.11], [3.76, 1.41, 17.88], [0.0, 1.25, 17.88], [0.0, 9.3, 17.99], [3.76, 3.99, 17.99], [3.76, 6.57, 18.1], [0.0, 6.72, 18.1], [0.0, 2.62, 19.87], [3.76, 10.53, 19.78], [5.64, 6.68, 19.85], [1.89, 6.68, 19.85], [1.74, 9.23, 19.88], [1.98, 4.08, 19.88], [5.79, 9.23, 19.88], [5.55, 4.08, 19.88], [0.0, 6.75, 21.63], [3.76, 6.57, 21.63], [3.77, 4.03, 21.7], [0.01, 9.32, 21.87], [0.01, 1.3, 21.98], [3.77, 1.41, 21.74], [3.77, 8.07, 23.63], [0.02, 4.92, 23.08], [2.05, 1.17, 23.5], [5.49, 1.18, 23.49], [5.54, 3.8, 23.6], [5.76, 9.42, 23.62], [2.01, 3.8, 23.61], [1.77, 9.42, 23.63], [3.78, 1.35, 25.4], [3.78, 4.14, 25.4], [3.79, 6.55, 25.54], [1.91, 10.59, 44.69], [0.04, 1.08, 45.33], [0.04, 2.2, 43.25], [1.92, 8.89, 43.13], [1.92, 10.2, 41.17], [0.04, 0.94, 41.22], [0.03, 2.2, 39.23], [1.92, 8.89, 39.23], [1.91, 10.18, 37.27], [0.04, 0.91, 37.27], [0.03, 2.2, 35.3], [1.92, 8.89, 35.3], [1.91, 10.18, 33.34], [0.04, 0.91, 33.34], [0.04, 2.24, 31.4], [1.91, 8.88, 31.39], [1.92, 10.13, 29.37], [0.04, 0.9, 29.48], [0.03, 2.51, 27.83], [1.93, 9.15, 27.29], [1.91, 5.28, 44.69], [0.04, 6.4, 45.33], [0.04, 7.52, 43.25], [1.92, 3.57, 43.13], [1.92, 4.88, 41.17], [0.04, 6.26, 41.22], [0.03, 7.52, 39.23], [1.92, 3.57, 39.23], [1.91, 4.86, 37.27], [0.04, 6.23, 37.27], [0.03, 7.52, 35.3], [1.92, 3.57, 35.3], [1.91, 4.86, 33.34], [0.04, 6.23, 33.34], [0.04, 7.5, 31.37], [1.91, 3.61, 31.35], [1.96, 4.9, 29.36], [0.04, 6.23, 29.37], [0.04, 8.01, 27.83], [1.98, 3.61, 27.37], [5.67, 10.59, 44.69], [3.8, 1.08, 45.33], [3.8, 2.2, 43.25], [5.68, 8.89, 43.13], [5.68, 10.2, 41.17], [3.8, 0.94, 41.22], [3.79, 2.2, 39.23], [5.68, 8.89, 39.23], [5.67, 10.18, 37.27], [3.8, 0.91, 37.27], [3.79, 2.2, 35.3], [5.68, 8.89, 35.3], [5.67, 10.18, 33.34], [3.8, 0.91, 33.34], [3.79, 2.23, 31.39], [5.7, 8.88, 31.38], [5.68, 10.13, 29.37], [3.8, 0.84, 29.52], [3.8, 2.11, 27.61], [5.67, 9.14, 27.29], [5.67, 5.28, 44.69], [3.8, 6.4, 45.33], [3.8, 7.52, 43.25], [5.68, 3.57, 43.13], [5.68, 4.88, 41.17], [3.8, 6.26, 41.22], [3.79, 7.52, 39.23], [5.68, 3.57, 39.23], [5.67, 4.86, 37.27], [3.8, 6.23, 37.27], [3.79, 7.52, 35.3], [5.68, 3.57, 35.3], [5.67, 4.86, 33.34], [3.8, 6.23, 33.34], [3.8, 7.53, 31.37], [5.67, 3.6, 31.36], [5.62, 4.89, 29.35], [3.79, 6.31, 29.36], [3.79, 7.77, 27.47], [5.6, 3.61, 27.36]], "relaxed_positions_A": [[3.78, 6.37, 6.51], [3.76, 4.11, 7.03], [3.76, 1.55, 6.85], [3.76, 7.93, 8.34], [7.52, 5.18, 8.92], [2.06, 1.17, 8.69], [5.46, 1.18, 8.69], [5.6, 3.83, 8.65], [5.71, 9.4, 8.59], [1.92, 3.83, 8.65], [1.8, 9.39, 8.59], [3.76, 1.48, 10.46], [0.0, 1.29, 10.24], [0.0, 9.35, 10.36], [3.76, 4.07, 10.54], [3.76, 6.58, 10.57], [7.52, 6.78, 10.6], [0.0, 2.66, 12.35], [3.76, 0.0, 12.35], [5.64, 6.65, 12.35], [1.88, 6.65, 12.35], [1.77, 9.23, 12.35], [1.99, 4.07, 12.35], [5.75, 9.23, 12.35], [5.53, 4.07, 12.35], [0.0, 6.72, 14.12], [3.76, 6.57, 14.12], [3.76, 3.99, 14.23], [0.0, 9.3, 14.23], [0.0, 1.25, 14.34], [3.76, 1.41, 14.34], [3.76, 7.98, 16.11], [0.0, 5.32, 16.11], [1.88, 1.33, 16.11], [5.64, 1.33, 16.11], [5.53, 3.91, 16.11], [5.75, 9.38, 16.11], [1.99, 3.91, 16.11], [1.77, 9.38, 16.11], [3.76, 1.41, 17.88], [0.0, 1.25, 17.88], [0.0, 9.3, 17.99], [3.76, 3.99, 17.99], [3.76, 6.57, 18.1], [0.0, 6.72, 18.1], [0.0, 2.63, 19.88], [3.76, 10.53, 19.8], [5.64, 6.68, 19.86], [1.89, 6.68, 19.86], [1.74, 9.23, 19.87], [1.98, 4.08, 19.88], [5.79, 9.23, 19.87], [5.54, 4.08, 19.87], [0.0, 6.75, 21.63], [3.76, 6.58, 21.64], [3.76, 4.05, 21.72], [0.01, 9.34, 21.87], [0.02, 1.31, 21.97], [3.77, 1.43, 21.73], [3.77, 8.07, 23.66], [0.01, 5.01, 23.21], [2.06, 1.19, 23.5], [5.49, 1.2, 23.49], [5.54, 3.81, 23.6], [5.76, 9.44, 23.61], [2.01, 3.81, 23.61], [1.78, 9.43, 23.61], [3.78, 1.36, 25.39], [3.78, 4.14, 25.44], [3.79, 6.54, 25.53], [1.91, 10.6, 44.74], [0.03, 1.09, 45.37], [0.04, 2.21, 43.29], [1.92, 8.89, 43.17], [1.91, 10.2, 41.21], [0.03, 0.94, 41.27], [0.03, 2.21, 39.28], [1.91, 8.89, 39.28], [1.91, 10.18, 37.31], [0.03, 0.91, 37.31], [0.03, 2.21, 35.35], [1.91, 8.89, 35.35], [1.91, 10.18, 33.38], [0.03, 0.91, 33.38], [0.03, 2.24, 31.45], [1.9, 8.88, 31.41], [1.91, 10.11, 29.39], [0.03, 0.89, 29.52], [0.03, 2.47, 27.85], [1.91, 9.14, 27.29], [1.91, 5.28, 44.74], [0.03, 6.4, 45.37], [0.04, 7.52, 43.29], [1.92, 3.58, 43.17], [1.91, 4.89, 41.21], [0.03, 6.26, 41.27], [0.03, 7.52, 39.28], [1.91, 3.57, 39.28], [1.91, 4.86, 37.31], [0.03, 6.23, 37.31], [0.03, 7.52, 35.35], [1.91, 3.57, 35.35], [1.91, 4.86, 33.38], [0.03, 6.23, 33.38], [0.03, 7.49, 31.4], [1.92, 3.62, 31.38], [1.95, 4.89, 29.38], [0.03, 6.23, 29.38], [0.03, 8.0, 27.83], [1.97, 3.6, 27.37], [5.67, 10.6, 44.74], [3.79, 1.09, 45.37], [3.8, 2.21, 43.29], [5.68, 8.89, 43.17], [5.67, 10.2, 41.21], [3.79, 0.94, 41.27], [3.79, 2.21, 39.28], [5.67, 8.89, 39.28], [5.67, 10.18, 37.31], [3.79, 0.91, 37.31], [3.79, 2.21, 35.35], [5.67, 8.89, 35.35], [5.67, 10.18, 33.38], [3.79, 0.91, 33.38], [3.79, 2.23, 31.43], [5.68, 8.88, 31.41], [5.67, 10.11, 29.39], [3.79, 0.84, 29.55], [3.79, 2.11, 27.64], [5.67, 9.14, 27.29], [5.67, 5.28, 44.74], [3.79, 6.4, 45.37], [3.8, 7.52, 43.29], [5.68, 3.58, 43.17], [5.67, 4.89, 41.21], [3.79, 6.26, 41.27], [3.79, 7.52, 39.28], [5.67, 3.57, 39.28], [5.67, 4.86, 37.31], [3.79, 6.23, 37.31], [3.79, 7.52, 35.35], [5.67, 3.57, 35.35], [5.67, 4.86, 33.38], [3.79, 6.23, 33.38], [3.79, 7.52, 31.4], [5.67, 3.62, 31.38], [5.63, 4.89, 29.37], [3.79, 6.31, 29.37], [3.79, 7.77, 27.48], [5.61, 3.6, 27.36]], "largest_force_eV_per_A": 0.06}, "notes_on_the_results": {"warnings": ["MgSc₂S₄'s bare levels, and so the dipole, are those of its partly filled plane, and may be far from a real surface's. So may the line-up, where the crystals hardly bond."]}, "run_times": ["structure search with the learned potential PET-MAD and D3 (150 atoms): 322 s on 16 vCPUs (AMD EPYC).", "r²SCAN+rVV10 potentials and edges of a bulk crystal in our DFT code, 2 runs (2 to 14 atoms): 10 to 12 s each on 16 vCPUs (AMD EPYC).", "HSE06 band edges of a bulk crystal in our DFT code, 2 runs (2 to 14 atoms): 4 to 12 s each on 16 vCPUs (AMD EPYC).", "r²SCAN+rVV10 relaxation of a slab in our DFT code, 3 runs (70 to 150 atoms): 37 to 210 s each on 16 vCPUs (AMD EPYC, Intel Xeon).", "r²SCAN+rVV10 single point of a slab in our DFT code, 3 runs (70 to 150 atoms): 19 to 86 s each on 16 vCPUs (AMD EPYC)."]}